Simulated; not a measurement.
{"step": "CH3C(CH2)N* → CH2C(CH2)N* + H*", "face": "NiAl(100)", "method": "r²SCAN+rVV10 single points in two plane-wave PAW programs, our DFT code and VASP 6.6.1 (at 600 eV, mostly on its GW or hard potentials, with real-space projectors and from a rough start in RPBE), on a saddle and the minima on its two sides, as rev-vdW-DF2 made them from a learned potential's path. They share the slab of 84 atoms, the k-mesh and the smearing. Both values are without spin, so that they can be compared. rev-vdW-DF2 found no moment at the saddle, though r²SCAN may have a lower, magnetic state. The minima needn't be the lowest states of the reactants and products, and a star marks what is adsorbed. This tests the programs, and says nothing of the functional's own error.", "bonded": {"before": "C to 1 Al; N to 2 Al", "top": "C to 1 Al; H to 1 Al; N to 2 Al", "after": "C to 1 Al; H to 1 Al; N to 2 Al"}, "top_above_the_minimum_before_it_eV": {"our DFT code": 1.009, "VASP": 1.0, "difference": "0.009 eV, 0.9% of their mean size"}, "top_above_the_minimum_after_it_eV": {"our DFT code": 0.17, "VASP": 0.162, "difference": "0.008 eV, 4.8% of their mean size"}, "run_times": ["r²SCAN+rVV10 single point on a slab in our DFT code, with a search for lower electronic states, 3 runs (93 atoms): 130 to 1,325 s each on 16 vCPUs (AMD EPYC, Intel Xeon)."]}